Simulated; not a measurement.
{"material": "Pnma PtGe(001) on Fd-3m Ge(100)", "family": "metals on semiconductors and insulators", "design": {"substrate": "Ge", "film": "PtGe", "fit": 1}, "method": "One abrupt interface between two stoichiometric slabs in vacuum, at 0 K, with the film strained to the substrate. Indices are on the axes of each space group's standard setting. Each crystal was relaxed beforehand in r²SCAN+rVV10 in VASP. The learned potential PET-MAD ranked its faces and endings, and with D3 chose the arrangement, and but for magnetic metals and some other magnets set the film's thinning and inner displacements and each slab's far face, which DFT holds as they are. r²SCAN+rVV10 in our DFT code (PAW, 480 eV, dipole correction) relaxed up to 6 Å on each side of the interface, and the same atoms of each slab alone, for up to three pairs of endings. The values are those of the pair with the highest work of separation less the cost of its two cuts, which is the potential's less what the bare slabs gain in DFT. Band edges are those of the unstrained bulk crystals in HSE06, plus any spin–orbit shift from r²SCAN in VASP, lined up by the atoms' potentials in each slab's middle, and followed to the interface along any field there.", "check_against_measurements": {"summary": "The barriers were compared with published measurements on 249 pairs, whatever face was measured and with a pair's two barriers related by its measured gap, and were 0.45 eV off for electrons and 0.53 for holes (root mean square), with the largest misses on wide gaps. Their differences between two substrates under one metal beat predicting none, though for electrons only narrowly without the gaps of over 5 eV, but those between two metals on one substrate didn't: they were 0.44 eV off against 0.38, though 70% of those measured at 0.2 eV or more had the right sign. The works were compared with those of 62 pairs, mostly from liquid drops on ceramics or glass and then raised by 28% (the median by which the solid metals' calculated surface energies exceed their liquids' measured surface tensions), and were 0.76 J/m² too high on average, most of all on nitrides, SiC and diamond, and their differences were worse than predicting none (1.04 against 0.54 J/m²). The dipole is unchecked. Where two metals' barriers were calculated to differ by 0.65 eV or more, the measured difference was typically a third of that, so a ranking of metals is the calculation's, and may not hold in real contacts. The 25 electron barriers that were calculated at 0.6 eV or less, with 1.5 eV or more for holes, were 0.5 eV too low on average. About a fifth of the library was added after this comparison: most of its magnets, ordered alloys and semimetals, every crystal of over 24 atoms, and those with Pr, Nd or a noble gas. Eleven electron barriers with those metals, seven of them Cr's, were then 0.77 eV off, or 0.43 without Cr on BN, which was 2.2 eV too low. Three more were stopped unfinished.", "properties": {"electron barrier": {"bar": "missed, with an error in a change of substrate of 0.63 eV, against a bar of 0.40 and 1.31 for predicting no change", "least_change_taken_as_resolved": "0.65 eV"}, "hole barrier": {"bar": "missed, with an error in a change of substrate of 0.80 eV, against a bar of 0.40 and 1.71 for predicting no change", "least_change_taken_as_resolved": "0.8 eV"}}, "failed": {"a barrier's change between two metals on one substrate": "an error of 0.44 eV, against a bar of 0.40 and 0.38 for predicting no change", "work of separation": "an error in a change of 1.04 J/m², against a bar of 0.45 and 0.54 for predicting no change"}}, "known_limit": "Against measurements of liquid metals on crystals with a gap, this method's works of separation did worse than predicting no change. They are those of ideal, clean faces, and can be many times the measured ones, above all on diamond, SiC and nitrides. Our DFT code often warns that a k-mesh, which is shifted off Γ, lacks the crystal's symmetry. For 107 bulk crystals with that warning, the HSE06 gaps were within 0.1 eV of VASP's. Its effect on the slabs is untested.", "warnings": ["Nothing tests how far the two crystals would react in time, or whether this interface could be grown. Other faces, endings or oxygen contents can give very different values."], "caution": "Some of these results are doubtful; see the notes after them.", "substrate": {"formula": "Ge", "space_group": "Fd-3m", "lattice_lengths_A": [5.658, 5.658, 5.658], "face": "(100)", "cells_in_the_ending": 1, "outer_planes_before_relaxing": "Ge, Ge at 1.4 Å, Ge at 2.8 Å", "hse06_gap_eV": 0.67, "r2scan_rvv10_gap_without_spin_orbit_coupling_eV": 0.44, "spin_orbit_coupling_included": true, "bare_ionisation_energy_eV": 4.57, "bare_electron_affinity_eV": 3.9}, "film": {"formula": "PtGe", "space_group": "Pnma", "lattice_lengths_A": [5.757, 3.713, 6.092], "face": "(001)", "cells_in_the_ending": 1, "outer_planes_before_relaxing": "Ge, Pt at 0.6 Å, Pt at 1.3 Å, Ge at 2.0 Å", "on_the_relaxed_bare_face": "each element's outermost atom lies at a depth of 0.0 Å for Ge and 1.0 Å for Pt", "note": "The lattice lengths are the unstrained crystal's, and the bare levels the strained film's.", "bare_work_function_eV": 4.77}, "fit": "3 cells of PtGe(001) on 4 of Ge(100), with [100] along [001], in 64.0 Å² and 120 atoms; the film is strained by +1.6% and −1.7% in the plane and +0.4% along its normal", "values": {"electron_barrier_eV": 0.72, "hole_barrier_eV": -0.05, "work_of_separation_J_per_m2": 1.71, "shortest_distance_across_A": 2.4, "interface_dipole_eV": 0.16}, "standard_errors": {"electron_barrier_eV": 0.2, "hole_barrier_eV": 0.2, "interface_dipole_eV": 0.2}, "definitions": {"electron_barrier_eV": "The substrate's conduction edge less the Fermi level.", "hole_barrier_eV": "The Fermi level less the substrate's valence edge.", "work_of_separation_J_per_m2": "The energy to part the interface into two relaxed slabs, with the film still strained.", "shortest_distance_across_A": "The shortest distance between an atom of the substrate and one of the film.", "interface_dipole_eV": "How far joining raises the film's levels against the substrate's, from where a common vacuum level puts them.", "standard_errors": "Rough allowances for tied endings, a field in a slab, charge in r²SCAN's bands or a semimetal's gap on the k-mesh. They aren't statistical, and leave out the method's own error."}, "search": ["the learned potential PET-MAD, with D3's dispersion, relaxed 32 placings, and has a work of separation of 1.65 J/m² for this one", "Ge ends, before relaxing and in one cell of its face, in Ge, Ge at 1.4 Å, Ge at 2.8 Å", "PtGe ends, before relaxing and in one cell of its face, in Ge, Pt at 0.6 Å, Pt at 1.3 Å, Ge at 2.0 Å", "the far face of Ge, away from the interface, is capped with hydrogen, which the count of atoms includes"], "other_endings": [], "bonding": "shortest distance across 2.40 Å (Ge–Ge, the film's atom first); contacts within 1.17 times their covalent radii and 0.7 Å of both atoms' shortest: Ge–Ge 4.7 per nm² at 2.40–2.53 Å, Pt–Ge 6.2 per nm² at 2.46–2.67 Å", "structure": {"cell_A": [[4.001, 4.001, 0.0], [-8.002, 8.002, 0.0], [0.0, 0.0, 48.0]], "symbols": "Ge Ge Ge Ge Ge Ge Ge Ge Ge Ge Ge Ge Ge Ge Ge Ge H H Ge Ge Ge Ge Ge Ge Ge Ge Ge Ge Ge Ge Ge Ge Ge Ge H H Ge Ge Ge Ge Ge Ge Ge Ge Ge Ge Ge Ge Ge Ge Ge Ge H H Ge Ge Ge Ge Ge Ge Ge Ge Ge Ge Ge Ge Ge Ge Ge Ge H H Ge Pt Pt Ge Ge Pt Pt Ge Ge Pt Pt Ge Ge Pt Pt Ge Ge Pt Pt Ge Ge Pt Pt Ge Ge Pt Pt Ge Ge Pt Pt Ge Ge Pt Pt Ge Ge Pt Pt Ge Ge Pt Pt Ge Ge Pt Pt Ge", "substrate_atoms": 72, "positions_from_the_learned_potential_A": [[-4.0, 6.01, 7.55], [-4.0, 4.01, 8.93], [-2.0, 4.01, 10.34], [-2.0, 6.01, 11.76], [-4.0, 6.0, 13.18], [-4.0, 8.0, 14.59], [-2.0, 8.0, 16.01], [-2.0, 6.0, 17.42], [-4.0, 6.0, 18.83], [-4.0, 4.0, 20.25], [-2.0, 4.0, 21.66], [-2.0, 6.0, 23.08], [-4.02, 5.99, 24.46], [-3.99, 4.06, 25.94], [-1.91, 4.07, 27.27], [-1.66, 5.99, 28.82], [-2.81, 6.02, 6.61], [-5.19, 6.01, 6.61], [-4.0, 10.01, 7.55], [-4.0, 8.01, 8.93], [-2.0, 8.01, 10.34], [-6.0, 6.01, 11.76], [-4.0, 10.0, 13.18], [-4.0, 12.0, 14.59], [-6.0, 8.0, 16.01], [-6.0, 6.0, 17.42], [-4.0, 10.0, 18.83], [-4.0, 8.0, 20.25], [-2.0, 8.0, 21.66], [-2.0, 10.0, 23.08], [-4.01, 9.99, 24.55], [-4.05, 7.91, 25.94], [-2.04, 7.93, 27.32], [-2.83, 9.83, 28.68], [-2.81, 10.02, 6.61], [-5.19, 10.01, 6.61], [0.01, 2.01, 7.55], [0.0, 0.01, 8.93], [-6.0, 8.01, 10.34], [2.0, 2.0, 11.76], [-0.0, 2.0, 13.18], [-0.0, 4.0, 14.59], [2.0, 4.0, 16.01], [-6.0, 10.0, 17.42], [0.0, 2.0, 18.83], [0.0, 0.0, 20.25], [-6.0, 8.0, 21.66], [-6.0, 10.0, 23.08], [0.01, 1.98, 24.46], [0.0, 0.05, 25.95], [-6.03, 7.99, 27.46], [-5.39, 10.08, 28.8], [1.19, 2.02, 6.61], [-1.19, 2.01, 6.61], [0.01, 6.01, 7.55], [0.0, 4.01, 8.93], [2.0, 4.01, 10.34], [-2.0, 2.0, 11.76], [-0.0, 6.0, 13.18], [-0.0, 8.0, 14.59], [-2.0, 4.0, 16.01], [-2.0, 2.0, 17.42], [0.0, 6.0, 18.83], [-0.0, 4.0, 20.25], [2.0, 4.0, 21.66], [2.0, 6.0, 23.08], [0.01, 6.02, 24.52], [0.06, 3.96, 25.86], [2.0, 4.01, 27.36], [1.69, 6.09, 28.61], [1.19, 6.02, 6.61], [-1.19, 6.01, 6.61], [2.17, 2.56, 41.39], [1.98, 5.04, 40.6], [0.02, 3.08, 40.18], [0.17, 0.56, 39.54], [1.23, 4.29, 38.35], [1.38, 1.76, 37.7], [3.37, 3.77, 37.07], [-0.73, 2.32, 36.42], [2.13, 2.56, 35.29], [2.04, 5.11, 34.63], [0.07, 3.11, 33.98], [0.23, 0.66, 33.4], [1.13, 4.43, 32.01], [1.62, 1.93, 31.1], [3.48, 3.96, 31.2], [-0.71, 2.34, 30.37], [-0.5, 5.23, 41.39], [-0.69, 7.7, 40.6], [-2.65, 5.75, 40.18], [-2.5, 3.23, 39.54], [-1.43, 6.96, 38.35], [-1.29, 4.43, 37.7], [0.7, 6.44, 37.07], [-3.4, 4.99, 36.42], [-0.54, 5.16, 35.31], [-0.68, 7.69, 34.71], [-2.68, 5.67, 34.06], [-2.68, 3.07, 33.27], [-1.51, 6.91, 32.3], [-1.39, 4.3, 31.68], [0.14, 6.56, 30.52], [-3.4, 5.1, 30.34], [-3.17, 7.89, 41.39], [-3.36, 10.37, 40.6], [-5.32, 8.41, 40.18], [-5.17, 5.89, 39.54], [-4.1, 9.63, 38.35], [-3.96, 7.1, 37.7], [-1.97, 9.11, 37.07], [-6.07, 7.65, 36.42], [-3.21, 7.84, 35.31], [-3.33, 10.43, 34.65], [-5.32, 8.43, 34.07], [-5.26, 5.76, 33.39], [-4.03, 9.63, 32.2], [-4.03, 7.1, 31.78], [-1.91, 8.96, 30.98], [-6.11, 7.49, 30.51]], "relaxed_positions_A": [[-4.0, 6.01, 7.55], [-4.0, 4.01, 8.93], [-2.0, 4.01, 10.34], [-2.0, 6.01, 11.76], [-4.0, 6.0, 13.18], [-4.0, 8.0, 14.59], [-2.0, 8.0, 16.01], [-2.0, 6.0, 17.42], [-4.0, 6.0, 18.83], [-4.0, 4.0, 20.25], [-2.0, 4.0, 21.66], [-2.0, 6.0, 23.08], [-4.01, 5.98, 24.45], [-3.98, 4.07, 25.94], [-1.9, 4.07, 27.27], [-1.69, 6.01, 28.8], [-2.81, 6.02, 6.61], [-5.19, 6.01, 6.61], [-4.0, 10.01, 7.55], [-4.0, 8.01, 8.93], [-2.0, 8.01, 10.34], [-6.0, 6.01, 11.76], [-4.0, 10.0, 13.18], [-4.0, 12.0, 14.59], [-6.0, 8.0, 16.01], [-6.0, 6.0, 17.42], [-4.0, 10.0, 18.83], [-4.0, 8.0, 20.25], [-2.0, 8.0, 21.66], [-2.0, 10.0, 23.08], [-4.01, 10.0, 24.54], [-4.04, 7.92, 25.89], [-2.03, 7.94, 27.3], [-2.81, 9.86, 28.66], [-2.81, 10.02, 6.61], [-5.19, 10.01, 6.61], [0.01, 2.01, 7.55], [0.0, 0.01, 8.93], [-6.0, 8.01, 10.34], [2.0, 2.0, 11.76], [0.0, 2.0, 13.18], [0.0, 4.0, 14.59], [2.0, 4.0, 16.01], [-6.0, 10.0, 17.42], [0.0, 2.0, 18.83], [0.0, 0.0, 20.25], [-6.0, 8.0, 21.66], [-6.0, 10.0, 23.08], [0.0, 1.99, 24.45], [0.0, 0.06, 25.93], [-6.02, 7.97, 27.39], [-5.39, 10.03, 28.73], [1.19, 2.02, 6.61], [-1.19, 2.01, 6.61], [0.01, 6.01, 7.55], [0.0, 4.01, 8.93], [2.0, 4.01, 10.34], [-2.0, 2.0, 11.76], [0.0, 6.0, 13.18], [0.0, 8.0, 14.59], [-2.0, 4.0, 16.01], [-2.0, 2.0, 17.42], [0.0, 6.0, 18.83], [0.0, 4.0, 20.25], [2.0, 4.0, 21.66], [2.0, 6.0, 23.08], [0.01, 6.02, 24.52], [0.06, 3.96, 25.86], [2.0, 4.0, 27.35], [1.72, 6.08, 28.61], [1.19, 6.02, 6.61], [-1.19, 6.01, 6.61], [2.16, 2.56, 41.41], [1.97, 5.04, 40.62], [0.01, 3.08, 40.2], [0.16, 0.56, 39.56], [1.22, 4.3, 38.37], [1.37, 1.77, 37.72], [3.36, 3.78, 37.09], [-0.74, 2.32, 36.44], [2.13, 2.58, 35.3], [2.07, 5.13, 34.66], [0.1, 3.16, 34.0], [0.23, 0.67, 33.43], [1.11, 4.47, 32.01], [1.65, 1.83, 30.99], [3.43, 3.93, 31.26], [-0.71, 2.29, 30.42], [-0.51, 5.23, 41.41], [-0.7, 7.71, 40.62], [-2.66, 5.75, 40.2], [-2.51, 3.23, 39.56], [-1.45, 6.97, 38.37], [-1.3, 4.43, 37.72], [0.69, 6.44, 37.09], [-3.41, 4.99, 36.44], [-0.55, 5.17, 35.34], [-0.65, 7.7, 34.69], [-2.69, 5.7, 34.07], [-2.64, 3.08, 33.28], [-1.53, 6.89, 32.29], [-1.38, 4.29, 31.68], [0.1, 6.58, 30.47], [-3.4, 5.1, 30.33], [-3.18, 7.9, 41.41], [-3.37, 10.38, 40.62], [-5.33, 8.42, 40.2], [-5.18, 5.9, 39.56], [-4.11, 9.63, 38.37], [-3.97, 7.1, 37.72], [-1.98, 9.11, 37.09], [-6.08, 7.66, 36.44], [-3.22, 7.84, 35.34], [-3.3, 10.44, 34.68], [-5.33, 8.49, 34.07], [-5.25, 5.79, 33.4], [-4.02, 9.63, 32.22], [-4.06, 7.13, 31.76], [-1.88, 8.93, 30.99], [-6.21, 7.41, 30.57]], "largest_force_eV_per_A": 0.025}, "notes_on_the_results": {"warnings": ["Alone, the slab of Ge has states deep in its gap, as a face that isn't fully reconstructed does. Its bare levels, the dipole and the work may therefore be far from a real surface's, and so may the line-up where the crystals hardly bond.", "The Fermi level has reached r²SCAN's own valence band, whose carriers hold it back, so the barriers are less sure. The edges are read just behind the relaxed atoms.", "A negative barrier's size isn't reliable, since the edges were corrected after the charge had settled, and the k-mesh misses the band's extremum. It means that there is little or no barrier, and that the other is about the gap."]}, "run_times": ["structure search with the learned potential PET-MAD and D3 (120 atoms): 187 s on 16 vCPUs (AMD EPYC).", "r²SCAN+rVV10 potentials and edges of a bulk crystal in our DFT code (2 atoms): 3 s on 16 vCPUs (AMD EPYC).", "HSE06 band edges of a bulk crystal in our DFT code (2 atoms): 4 s on 16 vCPUs (AMD EPYC).", "r²SCAN+rVV10 relaxation of a slab in our DFT code, 3 runs (48 to 120 atoms): 109 to 323 s each on 16 vCPUs (AMD EPYC, Intel Xeon).", "r²SCAN+rVV10 single point of a slab in our DFT code (120 atoms): 189 s on 60 vCPUs (Intel Xeon).", "r²SCAN+rVV10 single point of a slab in our DFT code, 2 runs (48 to 72 atoms): 118 to 134 s each on 16 vCPUs (AMD EPYC, Intel Xeon)."]}